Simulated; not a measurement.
{"formula": "La4PdAl12", "space_group": "Im-3m", "property": "Bader charges", "method": {"name": "r²SCAN, with Bader's analysis of the density", "program": "our DFT code", "known_error": "In our tests on over 100 crystals, our DFT code's and VASP's mean charges of an element differed by 0.01 e in the median, and by about 0.3 e at most, in perchlorates, where our DFT code's match a calculation with all the electrons."}, "notes": ["Sites are numbered by element in the order of the structure's list, and are given only where an element's atoms differ by 0.05 e or more.", "A Bader charge is not an oxidation state: in a salt it's usually smaller, and in an alloy it also counts how the atoms share the space.", "Our own script averages the atoms' charges, and gives any maximum of the density on a bond between two like atoms of a non-metal or metalloid to those atoms.", "Electrons between the atoms, as in an electride, count as an atom's unless the density has a maximum there."], "structure": {"cell": {"a": 8.934}, "sites": [["La", "8c", 0.25, 0.25, 0.25], ["Pd", "2a", 0, 0, 0], ["Al", "12d", 0.25, 0, 0.5], ["Al", "12e", 0.2942, 0, 0]], "relaxed_in": "r²SCAN", "starting_structure": "a guess, made by putting other elements into a known structure and scaling its cell"}, "values": {"mean_charges_e": {"La": 1.06, "Pd": -2.31, "Al": -0.16}, "charges_of_unlike_sites_e": {"Al1": -0.31, "Al2": -0.01}, "mean_basin_volumes_Å3": {"La": 22.5, "Pd": 30.6, "Al": 19.7}}, "ground_state": {"method": "r²SCAN", "program": "our DFT code", "energy_above_hull_meV_per_atom": 79, "magnetic_order": "none"}, "run_times": {"this_property": ["Our DFT code, r²SCAN single point with Bader charges (17 atoms, 7×7×7 k-mesh): 34 s on 4 vCPUs (AMD EPYC)."]}}